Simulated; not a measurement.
{"material": "Fm-3m TaC(100) on F-43m InSb(110)", "family": "metals on semiconductors and insulators", "design": {"substrate": "InSb", "film": "TaC", "fit": 1}, "method": "One abrupt interface between two stoichiometric slabs in vacuum, at 0 K, with the film strained to the substrate. Indices are on the axes of each space group's standard setting. Each crystal was relaxed beforehand in r²SCAN+rVV10 in VASP. The learned potential PET-MAD ranked its faces and endings, and with D3 chose the arrangement, and but for magnetic metals and some other magnets set the film's thinning and inner displacements and each slab's far face, which DFT holds as they are. r²SCAN+rVV10 in our DFT code (PAW, 480 eV, dipole correction) relaxed up to 6 Å on each side of the interface, and the same atoms of each slab alone, for up to three pairs of endings. The values are those of the pair with the highest work of separation less the cost of its two cuts, which is the potential's less what the bare slabs gain in DFT. Band edges are those of the unstrained bulk crystals in HSE06, plus any spin–orbit shift from r²SCAN in VASP, lined up by the atoms' potentials in each slab's middle, and followed to the interface along any field there.", "check_against_measurements": {"summary": "The barriers were compared with published measurements on 249 pairs, whatever face was measured and with a pair's two barriers related by its measured gap, and were 0.45 eV off for electrons and 0.53 for holes (root mean square), with the largest misses on wide gaps. Their differences between two substrates under one metal beat predicting none, though for electrons only narrowly without the gaps of over 5 eV, but those between two metals on one substrate didn't: they were 0.44 eV off against 0.38, though 70% of those measured at 0.2 eV or more had the right sign. The works were compared with those of 62 pairs, mostly from liquid drops on ceramics or glass and then raised by 28% (the median by which the solid metals' calculated surface energies exceed their liquids' measured surface tensions), and were 0.76 J/m² too high on average, most of all on nitrides, SiC and diamond, and their differences were worse than predicting none (1.04 against 0.54 J/m²). The dipole is unchecked. Where two metals' barriers were calculated to differ by 0.65 eV or more, the measured difference was typically a third of that, so a ranking of metals is the calculation's, and may not hold in real contacts. The 25 electron barriers that were calculated at 0.6 eV or less, with 1.5 eV or more for holes, were 0.5 eV too low on average. About a fifth of the library was added after this comparison: most of its magnets, ordered alloys and semimetals, every crystal of over 24 atoms, and those with Pr, Nd or a noble gas. Eleven electron barriers with those metals, seven of them Cr's, were then 0.77 eV off, or 0.43 without Cr on BN, which was 2.2 eV too low. Three more were stopped unfinished.", "properties": {"electron barrier": {"bar": "missed, with an error in a change of substrate of 0.63 eV, against a bar of 0.40 and 1.31 for predicting no change", "least_change_taken_as_resolved": "0.65 eV"}, "hole barrier": {"bar": "missed, with an error in a change of substrate of 0.80 eV, against a bar of 0.40 and 1.71 for predicting no change", "least_change_taken_as_resolved": "0.8 eV"}}, "failed": {"a barrier's change between two metals on one substrate": "an error of 0.44 eV, against a bar of 0.40 and 0.38 for predicting no change", "work of separation": "an error in a change of 1.04 J/m², against a bar of 0.45 and 0.54 for predicting no change"}}, "warnings": ["Nothing tests how far the two crystals would react in time, or whether this interface could be grown. Other faces, endings or oxygen contents can give very different values."], "caution": "Some of these results are doubtful; see the notes after them.", "substrate": {"formula": "InSb", "space_group": "F-43m", "lattice_lengths_A": [6.528, 6.528, 6.528], "face": "(110)", "cells_in_the_ending": 1, "outer_planes_before_relaxing": "InSb, InSb at 2.3 Å", "on_the_relaxed_bare_face": "each element's outermost atom lies at a depth of 0.0 Å for Sb and 0.8 Å for In", "hse06_gap_eV": 0.09, "r2scan_rvv10_gap_without_spin_orbit_coupling_eV": 0.09, "spin_orbit_coupling_included": true, "bare_ionisation_energy_eV": 4.59, "bare_electron_affinity_eV": 4.5}, "film": {"formula": "TaC", "space_group": "Fm-3m", "lattice_lengths_A": [4.455, 4.455, 4.455], "face": "(100)", "cells_in_the_ending": 1, "outer_planes_before_relaxing": "TaC, TaC at 2.2 Å", "on_the_relaxed_bare_face": "each element's outermost atom lies at a depth of 0.0 Å for C and 0.2 Å for Ta", "note": "The lattice lengths are the unstrained crystal's, and the bare levels the strained film's.", "bare_work_function_eV": 3.69}, "fit": "6 cells of TaC(100) on 2 of InSb(110), with [011] along [001], in 60.3 Å² and 112 atoms; the film is strained by +3.6% and −2.3% in the plane and +0.0% along its normal", "values": {"electron_barrier_eV": -0.07, "hole_barrier_eV": 0.16, "work_of_separation_J_per_m2": 0.74, "shortest_distance_across_A": 2.66, "interface_dipole_eV": -0.74}, "standard_errors": {"electron_barrier_eV": 0.2, "hole_barrier_eV": 0.2, "interface_dipole_eV": 0.2}, "definitions": {"electron_barrier_eV": "The substrate's conduction edge less the Fermi level.", "hole_barrier_eV": "The Fermi level less the substrate's valence edge.", "work_of_separation_J_per_m2": "The energy to part the interface into two relaxed slabs, with the film still strained.", "shortest_distance_across_A": "The shortest distance between an atom of the substrate and one of the film.", "interface_dipole_eV": "How far joining raises the film's levels against the substrate's, from where a common vacuum level puts them.", "standard_errors": "Rough allowances for tied endings, a field in a slab, charge in r²SCAN's bands or a semimetal's gap on the k-mesh. They aren't statistical, and leave out the method's own error."}, "search": ["the learned potential PET-MAD, with D3's dispersion, relaxed 32 placings, and has a work of separation of 0.75 J/m² for this one", "InSb ends, before relaxing and in one cell of its face, in InSb, InSb at 2.3 Å", "TaC ends, before relaxing and in one cell of its face, in TaC, TaC at 2.2 Å"], "other_endings": [], "bonding": "shortest distance across 2.66 Å (C–In, the film's atom first); contacts within 1.17 times their covalent radii and 0.7 Å of both atoms' shortest: Ta–Sb 5.0 per nm² at 2.89–3.13 Å, Ta–In 3.3 per nm² at 3.24–3.26 Å", "structure": {"cell_A": [[0.0, 6.528, 0.0], [-9.231, 0.0, 0.0], [0.0, 0.0, 48.0]], "symbols": "In Sb In Sb In Sb In Sb In Sb In Sb In Sb In Sb In Sb In Sb In Sb In Sb In Sb In Sb In Sb In Sb In Sb In Sb In Sb In Sb Ta C Ta C Ta C Ta C Ta C Ta C Ta C Ta C Ta C Ta C Ta C Ta C Ta C Ta C Ta C Ta C Ta C Ta C Ta C Ta C Ta C Ta C Ta C Ta C Ta C Ta C Ta C Ta C Ta C Ta C Ta C Ta C Ta C Ta C Ta C Ta C", "substrate_atoms": 40, "positions_from_the_learned_potential_A": [[-2.31, 3.73, 7.44], [-4.62, 5.1, 6.62], [-4.61, 6.47, 9.12], [-2.3, 1.58, 9.21], [-2.31, 3.26, 11.49], [-4.62, 4.9, 11.49], [-4.62, 0.0, 13.8], [-2.31, 1.63, 13.8], [-2.31, 3.26, 16.1], [-4.62, 4.9, 16.1], [-4.62, 0.0, 18.41], [-2.31, 1.63, 18.41], [-2.31, 3.26, 20.72], [-4.62, 4.9, 20.72], [-4.62, 0.0, 23.03], [-2.31, 1.63, 23.03], [-2.32, 3.41, 25.17], [-4.67, 4.89, 25.36], [-4.48, 0.02, 27.65], [-2.29, 1.72, 27.37], [-6.93, 3.73, 7.44], [-9.23, 5.1, 6.62], [-9.22, 6.47, 9.12], [-6.92, 1.58, 9.21], [-6.92, 3.26, 11.49], [0.0, 4.9, 11.49], [0.0, 0.0, 13.8], [-6.92, 1.63, 13.8], [-6.92, 3.26, 16.1], [0.0, 4.9, 16.1], [0.0, 0.0, 18.41], [-6.92, 1.63, 18.41], [-6.92, 3.26, 20.72], [0.0, 4.9, 20.72], [0.0, 0.0, 23.03], [-6.92, 1.63, 23.03], [-6.93, 3.24, 25.33], [-9.19, 4.89, 25.35], [-0.12, 0.01, 27.66], [-6.92, 1.6, 27.63], [-6.9, 0.16, 41.17], [-5.36, 5.05, 41.38], [-8.44, 5.05, 39.04], [-6.9, 0.16, 39.11], [-6.91, 0.16, 36.87], [-8.44, 1.79, 36.87], [-8.44, 5.05, 34.65], [-6.91, 0.16, 34.68], [-6.91, 0.17, 32.5], [-8.46, 5.05, 32.43], [-8.43, 5.03, 30.38], [-6.9, 0.11, 30.26], [-3.82, 0.16, 41.17], [-2.29, 5.05, 41.38], [-5.37, 5.05, 39.04], [-3.83, 0.16, 39.11], [-3.83, 0.16, 36.87], [-5.37, 1.79, 36.87], [-5.37, 5.05, 34.64], [-3.83, 0.16, 34.65], [-3.82, 0.2, 32.45], [-5.35, 5.05, 32.43], [-5.38, 5.03, 30.39], [-3.84, 0.14, 30.06], [-0.75, 0.16, 41.17], [-8.44, 5.05, 41.38], [-2.29, 5.05, 39.04], [-0.75, 0.16, 39.11], [-0.75, 0.16, 36.87], [-2.29, 1.79, 36.87], [-2.29, 5.05, 34.62], [-0.75, 0.16, 34.65], [-0.76, 0.19, 32.45], [-2.29, 5.06, 32.39], [-2.29, 5.03, 30.33], [-0.73, 0.14, 30.06], [-6.9, 3.42, 41.17], [-5.36, 1.79, 41.38], [-8.44, 1.79, 39.04], [-6.9, 3.42, 39.11], [-6.91, 3.42, 36.87], [-8.44, 5.05, 36.87], [-8.45, 1.79, 34.64], [-6.91, 3.42, 34.68], [-6.91, 3.4, 32.5], [-8.43, 1.78, 32.4], [-8.41, 1.81, 30.29], [-6.9, 3.48, 30.21], [-3.82, 3.42, 41.17], [-2.29, 1.79, 41.38], [-5.37, 1.79, 39.04], [-3.83, 3.42, 39.11], [-3.83, 3.42, 36.87], [-5.37, 5.05, 36.87], [-5.36, 1.79, 34.64], [-3.83, 3.42, 34.66], [-3.81, 3.38, 32.46], [-5.38, 1.78, 32.4], [-5.39, 1.81, 30.29], [-3.84, 3.44, 30.14], [-0.75, 3.42, 41.17], [-8.44, 1.79, 41.38], [-2.29, 1.79, 39.04], [-0.75, 3.42, 39.11], [-0.75, 3.42, 36.87], [-2.29, 5.05, 36.87], [-2.29, 1.79, 34.63], [-0.75, 3.42, 34.66], [-0.76, 3.38, 32.46], [-2.29, 1.78, 32.4], [-2.29, 1.86, 30.23], [-0.74, 3.44, 30.14]], "relaxed_positions_A": [[-2.31, 3.73, 7.44], [-4.62, 5.1, 6.62], [-4.61, 6.47, 9.12], [-2.3, 1.58, 9.21], [-2.31, 3.26, 11.49], [-4.62, 4.9, 11.49], [-4.62, 0.0, 13.8], [-2.31, 1.63, 13.8], [-2.31, 3.26, 16.1], [-4.62, 4.9, 16.1], [-4.62, 0.0, 18.41], [-2.31, 1.63, 18.41], [-2.31, 3.26, 20.72], [-4.62, 4.9, 20.72], [-4.62, 0.0, 23.03], [-2.31, 1.63, 23.03], [-2.31, 3.34, 25.24], [-4.65, 4.86, 25.33], [-4.52, 0.01, 27.62], [-2.29, 1.67, 27.46], [-6.93, 3.73, 7.44], [-9.23, 5.1, 6.62], [-9.22, 6.47, 9.12], [-6.92, 1.58, 9.21], [-6.92, 3.26, 11.49], [0.0, 4.9, 11.49], [0.0, 0.0, 13.8], [-6.92, 1.63, 13.8], [-6.92, 3.26, 16.1], [0.0, 4.9, 16.1], [0.0, 0.0, 18.41], [-6.92, 1.63, 18.41], [-6.92, 3.26, 20.72], [0.0, 4.9, 20.72], [0.0, 0.0, 23.03], [-6.92, 1.63, 23.03], [-6.92, 3.21, 25.36], [-9.19, 4.86, 25.32], [-0.07, -0.02, 27.63], [-6.92, 1.6, 27.66], [-6.91, 0.24, 41.26], [-5.37, 5.13, 41.47], [-8.45, 5.13, 39.13], [-6.91, 0.23, 39.2], [-6.91, 0.23, 36.96], [-8.45, 1.87, 36.96], [-8.44, 5.12, 34.72], [-6.91, 0.22, 34.76], [-6.91, 0.29, 32.55], [-8.46, 5.13, 32.51], [-8.44, 5.11, 30.43], [-6.91, 0.2, 30.36], [-3.83, 0.24, 41.26], [-2.29, 5.13, 41.47], [-5.37, 5.13, 39.13], [-3.83, 0.23, 39.2], [-3.83, 0.23, 36.96], [-5.37, 1.87, 36.96], [-5.38, 5.12, 34.72], [-3.83, 0.23, 34.74], [-3.82, 0.3, 32.53], [-5.36, 5.13, 32.51], [-5.38, 5.11, 30.43], [-3.85, 0.22, 30.19], [-0.75, 0.24, 41.26], [-8.44, 5.13, 41.47], [-2.29, 5.13, 39.13], [-0.75, 0.23, 39.2], [-0.76, 0.23, 36.96], [-2.29, 1.87, 36.96], [-2.29, 5.12, 34.7], [-0.75, 0.23, 34.74], [-0.77, 0.3, 32.53], [-2.29, 5.12, 32.49], [-2.3, 5.1, 30.43], [-0.74, 0.22, 30.19], [-6.91, 3.5, 41.26], [-5.37, 1.87, 41.47], [-8.45, 1.86, 39.13], [-6.91, 3.5, 39.2], [-6.91, 3.5, 36.96], [-8.45, 5.13, 36.96], [-8.44, 1.87, 34.71], [-6.91, 3.5, 34.77], [-6.91, 3.46, 32.57], [-8.45, 1.87, 32.5], [-8.42, 1.89, 30.39], [-6.91, 3.55, 30.31], [-3.83, 3.5, 41.26], [-2.29, 1.87, 41.47], [-5.37, 1.86, 39.13], [-3.83, 3.5, 39.2], [-3.83, 3.5, 36.96], [-5.37, 5.13, 36.96], [-5.38, 1.87, 34.71], [-3.83, 3.5, 34.76], [-3.82, 3.42, 32.55], [-5.37, 1.87, 32.5], [-5.4, 1.89, 30.39], [-3.84, 3.51, 30.25], [-0.75, 3.5, 41.26], [-8.44, 1.87, 41.47], [-2.29, 1.86, 39.13], [-0.75, 3.5, 39.2], [-0.76, 3.5, 36.96], [-2.29, 5.13, 36.96], [-2.29, 1.86, 34.72], [-0.76, 3.5, 34.76], [-0.77, 3.42, 32.55], [-2.29, 1.86, 32.52], [-2.29, 1.88, 30.35], [-0.75, 3.52, 30.25]], "largest_force_eV_per_A": 0.067}, "notes_on_the_results": {"known_limit": "Against measurements of liquid metals on crystals with a gap, this method's works of separation did worse than predicting no change. They are those of ideal, clean faces, and can be many times the measured ones, above all on diamond, SiC and nitrides. Our DFT code often warns that a k-mesh, which is shifted off Γ, lacks the crystal's symmetry. For 107 bulk crystals with that warning, the HSE06 gaps were within 0.1 eV of VASP's. Its effect on the slabs is untested. ", "warnings": ["r²SCAN inverts InSb's bands, at least with spin–orbit coupling, so its shifts are those of its p and s levels at Γ, which were told apart once beforehand. Its edges are less sure for that.", "The Fermi level has reached r²SCAN's own conduction band, whose carriers hold it back, so the barriers are less sure. The edges are read just behind the relaxed atoms.", "A negative barrier's size isn't reliable, since the edges were corrected after the charge had settled, and the k-mesh misses the band's extremum. It means that there is little or no barrier, and that the other is about the gap."]}, "run_times": ["structure search with the learned potential PET-MAD and D3 (112 atoms): 97 s on 16 vCPUs (AMD EPYC).", "r²SCAN+rVV10 potentials and edges of a bulk crystal in our DFT code (2 atoms): 5 s on 16 vCPUs (AMD EPYC).", "HSE06 band edges of a bulk crystal in our DFT code (2 atoms): 6 s on 16 vCPUs (AMD EPYC).", "r²SCAN+rVV10 relaxation of a slab in our DFT code, 3 runs (40 to 112 atoms): 47 to 862 s each on 16 vCPUs (AMD EPYC, Intel Xeon).", "r²SCAN+rVV10 single point of a slab in our DFT code, 3 runs (40 to 112 atoms): 50 to 375 s each on 16 vCPUs (AMD EPYC, Intel Xeon)."]}